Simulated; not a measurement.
{"series": "Paramagnetic defects on a site of O in θ-Al₂O₃, at the charge 0", "what_changes": "what is there (a small v is a vacancy)", "about": "These values are gathered from the members' own records, and the series may have further members that aren't given here. A pair of members is compared in the methods that have both. The methods disagree on it if two put it in opposite orders, each by more than any stated margin, and it's otherwise too close to tell if one is within that margin. Signs are counted likewise. A percentage is null where the mean size is within the margin. Agreement between methods doesn't show that they're right.", "quantities": [{"quantity": "the principal hyperfine coupling of ²⁷Al, for the shell and along the axis where it's largest in HSE06, in MHz", "methods_and_checks": ["These are calculated by DFT in VASP, in HSE06, a dielectric-dependent PBE0, r²SCAN and PBEsol, all at HSE06's static structure, with no spin–orbit coupling. Even in the hybrids, a small isotropic part can be off by tens of per cent or more for that reason, as each record's tests on radicals show. Each cell has one k-point. For the same spin density a coupling goes as 1/S. Against measured couplings, HSE06's median error in size was 7% for nuclei other than transition-metal guests' own, which passed our check, and 39% for those, which missed it: d³ and d⁵ ions were too small, and the d⁷ and d⁸ ions of Co, Ni and Cu too large."], "members": [{"member": "F_O, S = 1/2", "note": "on site 3 of O's 3 kinds (3 Al at a mean 1.79 Å in the crystal); never the lowest charge", "HSE06": 580.0, "DD-PBE0": 580.0, "r²SCAN": 572.0, "PBEsol": 566.0}, {"member": "N_O, S = 1/2", "note": "on site 3 of O's 3 kinds (3 Al at a mean 1.79 Å in the crystal)", "HSE06": -36.2, "DD-PBE0": -37.5, "r²SCAN": -38.0, "PBEsol": -32.6}], "agreement": {"margin": 1.0, "all methods": {"on_each_member's_sign": {"agree": 2, "disagree": 0}, "on_each_pair's_order": {"agree": 1, "disagree": 0}}, "DD-PBE0 against HSE06": {"on_each_member's_sign": {"agree": 2, "disagree": 0}, "on_each_pair's_order": {"agree": 1, "disagree": 0}, "mean_difference": -0.65, "mean_absolute_difference_as_percent_of_the_mean_size": 0.2, "mean_absolute_difference_in_changes_between_members_as_percent_of_their_mean_size": 0.2}, "r²SCAN against HSE06": {"on_each_member's_sign": {"agree": 2, "disagree": 0}, "on_each_pair's_order": {"agree": 1, "disagree": 0}, "mean_difference": -4.9, "mean_absolute_difference_as_percent_of_the_mean_size": 1.6, "mean_absolute_difference_in_changes_between_members_as_percent_of_their_mean_size": 1.0}, "PBEsol against HSE06": {"on_each_member's_sign": {"agree": 2, "disagree": 0}, "on_each_pair's_order": {"agree": 1, "disagree": 0}, "mean_difference": -5.2, "mean_absolute_difference_as_percent_of_the_mean_size": 2.9, "mean_absolute_difference_in_changes_between_members_as_percent_of_their_mean_size": 2.9}}}, {"quantity": "the principal hyperfine coupling of ¹⁷O, for the shell and along the axis where it's largest in HSE06, in MHz", "methods_and_checks": ["These are calculated by DFT in VASP, in HSE06, a dielectric-dependent PBE0, r²SCAN and PBEsol, all at HSE06's static structure, with no spin–orbit coupling. Even in the hybrids, a small isotropic part can be off by tens of per cent or more for that reason, as each record's tests on radicals show. Each cell has one k-point. For the same spin density a coupling goes as 1/S. Against measured couplings, HSE06's median error in size was 7% for nuclei other than transition-metal guests' own, which passed our check, and 39% for those, which missed it: d³ and d⁵ ions were too small, and the d⁷ and d⁸ ions of Co, Ni and Cu too large."], "members": [{"member": "F_O, S = 1/2", "note": "on site 3 of O's 3 kinds (3 Al at a mean 1.79 Å in the crystal); never the lowest charge", "HSE06": -81.6, "DD-PBE0": -81.5, "r²SCAN": -84.2, "PBEsol": -82.8}, {"member": "N_O, S = 1/2", "note": "on site 3 of O's 3 kinds (3 Al at a mean 1.79 Å in the crystal)", "HSE06": -41.2, "DD-PBE0": -40.7, "r²SCAN": -46.6, "PBEsol": -44.6}], "agreement": {"margin": 1.0, "all methods": {"on_each_member's_sign": {"agree": 2, "disagree": 0}, "on_each_pair's_order": {"agree": 1, "disagree": 0}}, "DD-PBE0 against HSE06": {"on_each_member's_sign": {"agree": 2, "disagree": 0}, "on_each_pair's_order": {"agree": 1, "disagree": 0}, "mean_difference": 0.3, "mean_absolute_difference_as_percent_of_the_mean_size": 0.5, "mean_absolute_difference_in_changes_between_members_as_percent_of_their_mean_size": 1.0}, "r²SCAN against HSE06": {"on_each_member's_sign": {"agree": 2, "disagree": 0}, "on_each_pair's_order": {"agree": 1, "disagree": 0}, "mean_difference": -4.0, "mean_absolute_difference_as_percent_of_the_mean_size": 6.5, "mean_absolute_difference_in_changes_between_members_as_percent_of_their_mean_size": 6.9}, "PBEsol against HSE06": {"on_each_member's_sign": {"agree": 2, "disagree": 0}, "on_each_pair's_order": {"agree": 1, "disagree": 0}, "mean_difference": -2.3, "mean_absolute_difference_as_percent_of_the_mean_size": 3.7, "mean_absolute_difference_in_changes_between_members_as_percent_of_their_mean_size": 5.4}}}]}